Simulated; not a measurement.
{"property": "local vibrational modes of a defect", "host": "bixbyite In₂O₃", "formula": "In2O3", "defect": "N on a site of O paired with Zn on a site of In", "symbol": "N_O–Zn_In", "charge": "+4", "space_group_of_the_host": "Ia-3", "series": ["Local modes of N on a site of O paired with another defect, in bixbyite In₂O₃", "Local modes of N_O–Zn_In in bixbyite In₂O₃, by charge", "Local modes of N_O–Zn_In(+4) across hosts"], "method": "Every value is calculated by DFT, and not measured, in the plane-wave PAW program VASP 6.6.1, and is in the meta-GGA r²SCAN unless it's under another method's name. The cell has 80 sites, on the lattice of r²SCAN in our DFT code, with one mean-value k-point, a cutoff of 500 eV and the PAW files In_d, N_GW_new, O_GW_new and Zn_GW. Its charge has a uniform background, and its forces no correction for that. Each run began with a rough one in PBEsol, from neutral atoms, whose mismatch in charge can set off a BRMIX warning there. The form and spin that it starts from were the lowest at this charge in HSE06, in a search of many sites, shapes and spins in our DFT code, on an earlier build, in which this charge is stable for some Fermi levels. That leaves out states whose carrier spreads into the host's bands. Such a search misses a lower form in about 4% of cases. r²SCAN relaxed that start, and moved the light atom (N#1) by ±0.02 Å along three axes. The other force constants began as the perfect supercell's in r²SCAN, with guessed springs for new bonds. Those that a local mode needs were then calculated, by further moves along it, until at least 95% of it lay along calculated moves. That analysis is by our own code. To compare methods, the screened hybrid HSE06 and the GGAs PBEsol and RPBE were each set to relax the defect in that cell, and to move it there along the highest of those modes, up to three (only the highest of a degenerate set), allowing for a small change in their shape. All keep that one lattice. Each method's own would change its values. There is no dispersion term, spin–orbit coupling, temperature or zero-point expansion of the lattice.", "lab_check": "For modes of heavier atoms, r²SCAN passed a check against 45 measured lines in semiconductors, with none in an oxide. It found no mode for one. Its harmonic values of the rest were 2.0% off on average and 9% at worst, and its changes between defects in one host were 8% off, with the right sign in 269 of the 270 that were over 3%. HSE06 was about 2% off, and PBEsol and RPBE 3 to 4% too low. Over both H and heavier atoms, 45 isotope shifts were 4.6% off. Most of the measured lines were read in abstracts, reviews and tables, and no mode in a gap of the host's bands was among them.", "known_error": "In 95 defects in oxides, nitrides and other crystals with wide gaps, a cell of about twice this size changed local modes by 0.5% on average and 2.6% at most, but for one that relaxed otherwise. A 2×2×2 k-mesh changed those of about 120 defects by 0.2% on average and 3% at most. Harder PAW files at 950 eV changed 115 defects' modes by 0.5% on average and 7% at most. Moving every atom changed three defects' by at most 0.2%. A mode near a band's edge can count as local in one cell and not in another, and one can be missed if it's weakly localised, above all in a gap, or if it lies mostly on a displaced neighbour. Under 1,000 cm⁻¹ HSE06's values, which come from its forces, are now and then rough. ", "definitions": "A local mode here lies outside the perfect crystal's phonon bands (over 1% above their top, or in a gap and 2.5% clear of them), and has at least 30% of its kinetic energy on the light atoms and their neighbours. The defect's other atoms may have modes of their own, which are given apart, and only where they were calculated and lie over 2% above the bands. The point group is that of the atoms within about 3 Å of the defect, to 0.05 Å. Modes that it makes degenerate are given as one, at their mean, since the cell's shape and its k-points can split them, and can lower the point group too. Wavenumbers are harmonic unless they're called anharmonic, and are for each element's commonest isotope. Whether a mode shows in infrared absorption or Raman scattering isn't calculated. A light atom's force constants and own wavenumbers are with every other atom held, along its three principal axes, and aren't lines of a spectrum. Its quartiles are those of the wavenumbers among which its kinetic energy along that axis is shared once all atoms move. Inside the host's bands these are rough, since they rest mostly on the perfect crystal's force constants, and are no sharp lines. A small v is a vacancy.", "notes": ["The perfect host's force constants were calculated with the PAW file In_d_GW in place of In_d."], "structure_in_r²SCAN": {"shape": "One Zn lies 0.88 Å from a 6-fold site of In, with 3 O at 1.90 to 1.97 Å, 1 N at 1.99 Å and 2 In at 2.84 to 2.85 Å. One N lies between the sites, with 2 O at 1.25 Å and 1 Zn at 1.99 Å. A 4-fold site of O is empty, 2.22 Å from the Zn and 2.61 Å from the N. Those two atoms are 1.99 Å apart.", "point_group": "C1", "atoms_Å": {"N#1": "0.000 0.000 0.000", "O#2": "-0.549 -0.925 0.631", "O#3": "0.864 0.685 0.598", "Zn#4": "0.245 -0.297 -1.955", "O#5": "1.503 1.367 3.187", "O#6": "1.528 3.376 5.355"}, "largest_force_left_eV/Å": 0.008}, "electrons_in_r²SCAN": {"net_spin_μB": 0, "least_gap_within_one_spin_at_the_k_point_eV": 1.48, "energies_of_other_net_spins_above_it_unrelaxed_eV": {"2 μB": 1.58}}, "top_of_the_host's_phonon_bands_in_r²SCAN": "628 cm⁻¹, from the force constants of a perfect cell of 160 sites. Those lack the long-range field of the longest longitudinal optical waves, which may lie higher, or in a gap. Without that field a gap among the optical bands can also close, and a mode in it then isn't listed.", "local_modes": [{"r²SCAN_wavenumber_cm⁻¹": 1339, "degeneracy": 1, "lies": "113% above the host's phonon bands", "shares_of_its_kinetic_energy": {"N#1": 0.54, "O#2": 0.36, "O#3": 0.1}, "moves_for_a_longest_of_1": {"N#1": "0.06 0.41 -0.91", "O#2": "-0.28 -0.54 0.47", "O#3": "0.26 0.17 0.28"}, "changes_of_bonds_with_those_moves": {"N#1–O#2": 1.55, "N#1–O#3": 0.57, "N#1–Zn#4": -0.85}, "direction_of_N#1's_move": "21° from a ⟨110⟩ direction", "isotopes_in_r²SCAN": [{"change": "¹⁵N in place of ¹⁴N at N#1", "wavenumber_cm⁻¹": 1316, "shift_cm⁻¹": -23.8}, {"change": "¹⁸O in place of ¹⁶O at O#2", "wavenumber_cm⁻¹": 1316, "shift_cm⁻¹": -23.1}], "by_method_cm⁻¹": {"r²SCAN": 1339, "HSE06": 1469, "PBEsol": 1325, "RPBE": 1277}, "methods'_range_as_%_of_their_mean": 14.2}, {"r²SCAN_wavenumber_cm⁻¹": 1291, "degeneracy": 1, "lies": "106% above the host's phonon bands", "motion": "It mainly stretches O#3–N#1.", "shares_of_its_kinetic_energy": {"N#1": 0.63, "O#3": 0.3, "O#2": 0.06}, "moves_for_a_longest_of_1": {"N#1": "-0.68 -0.67 -0.29", "O#2": "0.14 0.22 -0.12", "O#3": "0.44 0.33 0.35"}, "changes_of_bonds_with_those_moves": {"N#1–O#2": -0.94, "N#1–O#3": 1.62, "N#1–Zn#4": -0.3}, "direction_of_N#1's_move": "17° from a ⟨110⟩ direction", "isotopes_in_r²SCAN": [{"change": "¹⁵N in place of ¹⁴N at N#1", "wavenumber_cm⁻¹": 1264, "shift_cm⁻¹": -27.4}, {"change": "¹⁸O in place of ¹⁶O at O#3", "wavenumber_cm⁻¹": 1267, "shift_cm⁻¹": -24.3}], "by_method_cm⁻¹": {"r²SCAN": 1291, "HSE06": 1441, "PBEsol": 1294, "RPBE": 1242}, "methods'_range_as_%_of_their_mean": 15.1}, {"r²SCAN_wavenumber_cm⁻¹": 803, "degeneracy": 1, "lies": "28% above the host's phonon bands", "shares_of_its_kinetic_energy": {"O#3": 0.39, "O#2": 0.38, "N#1": 0.22}, "moves_for_a_longest_of_1": {"N#1": "0.10 -0.09 0.79", "O#2": "-0.70 -0.65 -0.20", "O#3": "0.56 0.80 -0.23"}, "changes_of_bonds_with_those_moves": {"N#1–O#2": 0.27, "N#1–O#3": 0.3, "N#1–Zn#4": 0.8}, "direction_of_N#1's_move": "10° from a ⟨100⟩ direction", "isotopes_in_r²SCAN": [{"change": "¹⁵N in place of ¹⁴N at N#1", "wavenumber_cm⁻¹": 797, "shift_cm⁻¹": -6.3}], "by_method_cm⁻¹": {"r²SCAN": 803, "HSE06": 835, "PBEsol": 781, "RPBE": 772}, "methods'_range_as_%_of_their_mean": 7.9}, {"r²SCAN_wavenumber_cm⁻¹": 278, "degeneracy": 1, "lies": "in the gap between the host's phonon bands, from 259 to 290 cm⁻¹", "shares_of_its_kinetic_energy": {"O#2": 0.27, "O#3": 0.19, "N#1": 0.12, "O#6": 0.07, "O#5": 0.06}, "moves_for_a_longest_of_1": {"N#1": "-0.57 -0.40 0.12", "O#2": "0.19 -0.36 0.91", "O#3": "-0.32 0.00 -0.76", "Zn#4": "0.07 0.07 -0.06", "O#5": "0.12 -0.10 -0.46", "O#6": "-0.27 -0.21 -0.35"}, "changes_of_bonds_with_those_moves": {"N#1–Zn#4": 0.18}, "isotopes_in_r²SCAN": [{"change": "¹⁵N in place of ¹⁴N at N#1", "wavenumber_cm⁻¹": 277, "shift_cm⁻¹": -1.2}]}], "modes_above_the_bands_on_the_defect's_other_atoms": [{"r²SCAN_wavenumber_cm⁻¹": 665, "atom_with_the_largest_share": "O (55%), 5.7 Å from the nearest light atom, with In at 2.05 Å, In at 2.16 Å, In at 2.18 Å and In at 2.22 Å"}, {"r²SCAN_wavenumber_cm⁻¹": 648, "atom_with_the_largest_share": "O (39%), 6.1 Å from the nearest light atom, with In at 2.08 Å, In at 2.10 Å, In at 2.19 Å and In at 2.27 Å"}, {"r²SCAN_wavenumber_cm⁻¹": 646, "atom_with_the_largest_share": "O (20%), 6.0 Å from the nearest light atom, with In at 2.09 Å, In at 2.14 Å, In at 2.16 Å and In at 2.25 Å"}], "light_atoms_in_r²SCAN": [{"atom": "N#1", "neighbours_Å": {"O#2": 1.247, "O#3": 1.254, "Zn#4": 1.993}, "principal_axes": [{"axis": "-0.37 -0.65 0.66", "force_constant_eV/Å²": 57.5, "own_wavenumber_cm⁻¹": 1057, "quartiles_cm⁻¹": [310, 1290, 1340]}, {"axis": "0.57 0.40 0.72", "force_constant_eV/Å²": 55.8, "own_wavenumber_cm⁻¹": 1041, "quartiles_cm⁻¹": [340, 1290, 1290]}, {"axis": "0.73 -0.64 -0.22", "force_constant_eV/Å²": 2.4, "own_wavenumber_cm⁻¹": 216, "quartiles_cm⁻¹": [160, 180, 220]}]}], "bonds_by_method_Å": {"mean from N#1 to O#2 and O#3": {"r²SCAN": 1.251, "HSE06": 1.232, "PBEsol": 1.254, "RPBE": 1.264}}, "host_crystal": {"primitive_cell_Å": ["5.0785 5.0785 5.0785", "5.0785 -5.0785 -5.0785", "-5.0785 5.0785 -5.0785"], "supercell_matrices": {"80 sites": [[1, 0, 1], [0, 1, 1], [-1, -1, 0]]}}, "run_times": ["r²SCAN relaxation, force constants and local modes, in VASP, in the small cell (80 atoms): 8,754 s on 16 vCPUs (Intel Xeon).", "HSE06 relaxation and displacements, in VASP, in the small cell (80 atoms): 6,196 s on 32 vCPUs (AMD EPYC).", "PBEsol relaxation and displacements, in VASP, in the small cell (80 atoms): 996 s on 16 vCPUs (Intel Xeon).", "RPBE relaxation and displacements, in VASP, in the small cell (80 atoms): 930 s on 16 vCPUs (Intel Xeon).", "r²SCAN single point at another spin, in VASP, in the small cell (80 atoms): 268 s on 16 vCPUs (AMD EPYC)."]}